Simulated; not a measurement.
{"property": "cleavage with guests", "host": "Ru", "host_structure": "hcp", "plane": "(0 0 0 1)", "guest": "Cu on Ru sites", "coverage": "15.79 per nm², which is 1 in 1 of the plane's own cells", "series": ["The cleavage of hcp Ru on (0 0 0 1), with guests on Ru sites, 1 in 1 cell", "The cleavage of hcp Ru on (0 0 0 1), with Cu on Ru sites"], "definition": "The guests lie in an ordered sheet at the cut. The work of separation is the energy to part the crystal at a cut, per unit area, and so is the sum of the two new faces' energies. The rigid one moves the two sides apart with no atom relaxed, and the traction is its slope with the opening. The relaxed work's change for each guest is the guest's energy on the new face less that in the crystal, which is the segregation energy in Rice and Wang's theory of embrittlement. A negative one weakens the crystal. The number of guests is fixed, as in a fast fracture, and every cell is neutral. The relaxed work takes them from their lowest form in the crystal to their lowest on a face, and the rigid one parts the crystal as it has relaxed around them. The rigid values are those of one cut. The cut one layer further along, or one that leaves the guests on the other half, can be weaker. Other defects of the same atoms in the crystal, such as an interstitial guest beside a vacancy, weren't searched, and may be lower. The z axis is the plane's normal, so a slab's upper face is (0 0 0 1).", "method": "r²SCAN in VASP 6.6.1 (a patched build), on 8 sites that are 17.0 Å thick, in a cell of 2.70 × 2.70 Å at 60°, with about 12.5 Å of vacuum once they're apart. The learned potential PET-MAD ranked the plane's cuts, of which r²SCAN's lowest was taken, and searched the clean faces for a reconstruction in this cell. It then relaxed the guest from the faces' outermost Ru sites, and from each sort of Ru site in the crystal, in 22 relaxations. r²SCAN relaxed the lowest forms, and every value and structure here is DFT's. In the crystal the plane's lattice and the cell's lean were held, and its height relaxed on the coarser mesh, so the traction at no opening isn't quite zero. The guest was given no moment of its own in its relaxations. In the guest's relaxations, the host's own atoms were given moments only on a face whose clean form has some. Proposed forms in which a layer peels off, or a whole dense plane of a clean face slides onto other sites, were left out, since in a metastable crystal they begin another phase. The slab's middle, with 2 of its atoms, was held as in the crystal. The rest was relaxed on 100 k-points, and the energy is on 289 k-points, with Methfessel–Paxton smearing of 0.16 eV and, where its faces differ, a dipole correction. A relaxation had that only if the slab has a gap and its two vacuum levels differ by over 1 eV. The closed cell has the same points in the plane, and its cut was opened by lengthening its third vector, with fewer points along that as it opens, which can move the curve's tail by up to 3% of the work. All values are from plane waves to 600 eV and the PAW datasets Ru_sv_GW and Cu_GW. Stresses were corrected for the basis's Pulay stress. Moments, parallel on each face, were tried on any d elements among the atoms that lose bonds. A magnetic state is given if it's over 4 meV lower, so where moments are just setting in, a traction can be too high by a few per cent of the peak. PBEsol, RPBE and r²SCAN+rVV10 repeated the key energies, and the traction at r²SCAN's peak, as single points on its structures, strained to their own lattices, but for r²SCAN+rVV10, which is on r²SCAN's. The other functionals had the starting moments of r²SCAN's magnetic states, and tried no others. Bader's charges are from critic2. Neighbours are listed out to 3.22 Å, or to 1.22 times the nearest one's distance if that is more, and gaps are those on the k-mesh. There is no spin–orbit coupling, zero-point motion or temperature.", "known_errors": "On the cases calculated so far, the main method missed its check against published measurements, most of them taken from abstracts or at second hand: against solutes' measured enthalpies of segregation to elements' surfaces, the sign was right in 63 of 69. The size was off by 85% (0.33 eV) at the median of 30, and typically 1.7 times the measured one, and the order was right in 87% of the pairs whose measurements differ by over 30%. In a few tests, a finer k-mesh, a thicker slab or single points in a second code, our DFT code, moved a guest's change in the relaxed work by about 0.01 eV, or under 1% of its cell's work. A harder search of 9 random cases moved none by over 0.01 eV. Those forms are included, but a face, or a guest on a site, may have a lower one too. The changes in the rigid work and the traction depend far more on the guest's form, and on how it lies to the cut: with N in AlN, two equally low forms give the first as 0.0 and −1.0 eV. ", "change_in_the_relaxed_work_eV_per_guest": {"r2SCAN": -0.7, "PBEsol": -0.75, "RPBE": -0.72, "r2SCAN+rVV10": -0.75}, "agreement_on_that_change": "The methods agree on the sign. They span 0.05 eV, or 7% of their mean size.", "change_in_the_relaxed_work_percent": {"r2SCAN": -31.6, "PBEsol": -31.8, "RPBE": -37.4, "r2SCAN+rVV10": -29.4}, "change_in_the_rigid_work_eV_per_guest": {"r2SCAN": -0.77, "PBEsol": -0.81, "RPBE": -0.79, "r2SCAN+rVV10": -0.82}, "change_in_the_peak_traction_percent": {"r2SCAN": -31.9, "PBEsol": -31.3, "RPBE": -36.8, "r2SCAN+rVV10": -30.8}, "agreement_on_the_traction's_change": "The methods agree on the sign. They span 6 percentage points, or 18% of their mean size.", "relaxed_work_of_separation_J_per_m2": {"with_guests": {"r2SCAN": 3.85, "PBEsol": 4.1, "RPBE": 2.99, "r2SCAN+rVV10": 4.54}, "clean": {"r2SCAN": 5.63, "PBEsol": 6.02, "RPBE": 4.78, "r2SCAN+rVV10": 6.42}}, "peak_traction_GPa": {"with_guests": {"r2SCAN": 26.3, "PBEsol": 28.3, "RPBE": 21.6, "r2SCAN+rVV10": 28.4}, "clean": {"r2SCAN": 38.7, "PBEsol": 41.2, "RPBE": 34.1, "r2SCAN+rVV10": 41.1}}, "cut": {"bonds_broken_in_the_cell": "3 Ru–Ru of 2.64 Å", "outermost_atoms": "1 Ru on both faces", "gap_between_its_atomic_planes_ang": 2.13}, "perfect_crystal_r2SCAN": {"space_group": "P6_3/mmc (194)", "conventional_cell_to_which_the_indices_refer": {"a_ang": 2.704, "c_ang": 4.26, "gamma": 120.0}, "atoms": [{"element": "Ru", "neighbours_ang": "6 Ru at 2.641, 6 Ru at 2.704", "bader_charge_e": 0.0}]}, "guest_in_the_crystal_r2SCAN": {"distance_from_the_cut's_middle_ang": 1.07, "neighbours_ang": "6 Ru at 2.648, 6 Cu at 2.704", "bader_charge_e": 0.05, "expansion_along_the_normal_on_the_coarser_mesh_ang": -0.13, "that_on_the_finer_mesh_estimated_from_its_remaining_stress_ang": -0.08, "starts_on_the_coarser_mesh": [{"start": "one of the search's", "ended": "as the one given"}], "structure": {"cell_ang": [[2.704, 0.0, 0.0], [1.352, 2.342, 0.0], [0.0, 0.0, 16.913]], "atoms_ang": ["Ru -1.352 -0.781 1.082", "Ru -1.352 0.781 3.141", "Ru -1.352 -0.781 5.270", "Ru -1.352 0.781 7.399", "Ru -1.352 -0.781 9.529", "Ru -1.352 0.781 11.657", "Ru -1.352 -0.781 13.717", "Cu -1.352 0.781 15.856"]}}, "guest_on_a_face_r2SCAN": {"face": "upper", "height_over_the_host's_outermost_atom_ang": 2.09, "neighbours_ang": "3 Ru at 2.605, 6 Cu at 2.704", "bader_charge_e": 0.0, "work_function_eV": {"upper_face": 4.51, "lower_face": 4.97}, "starts_on_the_coarser_mesh": [{"start": "one of the search's", "ended": "as the one given"}], "structure": {"cell_ang": [[2.704, 0.0, 0.0], [1.352, 2.342, 0.0], [0.0, 0.0, 27.4]], "atoms_ang": ["Ru -1.352 -0.781 6.343", "Ru -1.352 0.780 8.382", "Ru -1.352 -0.781 10.520", "Ru -1.352 0.780 12.641", "Ru -1.352 -0.781 14.771", "Ru -1.352 0.780 16.908", "Ru -1.352 -0.781 18.961", "Cu -1.352 0.780 21.047"]}}, "clean_slab_r2SCAN": {"work_function_eV": 5.0, "largest_move_from_the_crystal's_sites_ang": 0.09}, "rigid_opening_with_guests_r2SCAN": {"columns": ["opening_ang", "energy_J_per_m2", "traction_GPa"], "rows": ["0 | 0.0 | 0.1", "0.25 | 0.304 | 20.9", "0.45 | 0.785 | 26.0", "0.53 | 0.994 | 26.3", "0.65 | 1.307 | 25.7", "0.9 | 1.908 | 22.2", "1.4 | 2.79 | 13.5", "2.2 | 3.484 | 5.24", "apart | 3.87 | –"]}, "rigid_opening_clean_r2SCAN": {"columns": ["opening_ang", "energy_J_per_m2", "traction_GPa"], "rows": ["0 | 0.0 | 0.31", "0.25 | 0.505 | 33.1", "0.45 | 1.229 | 38.5", "0.5 | 1.42 | 38.7", "0.65 | 1.99 | 37.7", "0.9 | 2.877 | 33.4", "1.4 | 4.244 | 21.6", "2.2 | 5.339 | 7.54", "apart | 5.824 | –"]}, "run_times": ["r²SCAN relaxation of the crystal, in VASP (2 atoms): 491 s on 16 vCPUs (AMD EPYC).", "a search of cuts and their faces on the learned potential PET-MAD (8 atoms): 147 s on 16 vCPUs (AMD EPYC).", "r²SCAN relaxation of a slab, in VASP, 3 runs (8 atoms): 149 to 704 s each on 16 vCPUs (AMD EPYC, Intel Xeon).", "r²SCAN trial of moments, in VASP (8 atoms): 485 s on 16 vCPUs (AMD EPYC).", "r²SCAN relaxation of a slab, from a shake, in VASP (8 atoms): 817 s on 16 vCPUs (AMD EPYC).", "a search of faces in a wider cell on the learned potential PET-MAD (8 atoms): 88 s on 16 vCPUs (AMD EPYC).", "a search of a guest's sites on the learned potential PET-MAD (8 atoms): 60 s on 16 vCPUs (AMD EPYC).", "r²SCAN single point of the closed cell, in VASP, 3 runs (8 atoms): 177 to 370 s each on 16 vCPUs (AMD EPYC, Intel Xeon).", "r²SCAN single point of a slab, in VASP, 4 runs (8 atoms): 222 to 928 s each on 16 vCPUs (AMD EPYC).", "r²SCAN single point of a partly opened cut, in VASP, 14 runs (8 atoms): 137 to 385 s each on 16 vCPUs (AMD EPYC, Intel Xeon).", "PBEsol relaxation of the crystal, in VASP (2 atoms): 73 s on 16 vCPUs (AMD EPYC).", "PBEsol single point of the closed cell, in VASP, 2 runs (8 atoms): 86 to 90 s each on 16 vCPUs (AMD EPYC).", "PBEsol single point of a slab, in VASP, 4 runs (8 atoms): 94 to 138 s each on 16 vCPUs (AMD EPYC, Intel Xeon).", "PBEsol single point of a partly opened cut, in VASP, 2 runs (8 atoms): 108 to 119 s each on 16 vCPUs (AMD EPYC).", "RPBE relaxation of the crystal, in VASP (2 atoms): 80 s on 16 vCPUs (AMD EPYC).", "RPBE single point of the closed cell, in VASP, 2 runs (8 atoms): 110 to 126 s each on 16 vCPUs (AMD EPYC).", "RPBE single point of a slab, in VASP, 4 runs (8 atoms): 101 to 192 s each on 16 vCPUs (AMD EPYC, Intel Xeon).", "RPBE single point of a partly opened cut, in VASP, 2 runs (8 atoms): 116 to 177 s each on 16 vCPUs (AMD EPYC).", "r²SCAN+rVV10 single point of the closed cell, in VASP, 2 runs (8 atoms): 193 to 211 s each on 16 vCPUs (AMD EPYC).", "r²SCAN+rVV10 single point of a slab, in VASP, 4 runs (8 atoms): 227 to 465 s each on 16 vCPUs (AMD EPYC).", "r²SCAN+rVV10 single point of a partly opened cut, in VASP, 2 runs (8 atoms): 233 to 249 s each on 16 vCPUs (AMD EPYC, Intel Xeon).", "r²SCAN relaxation of the crystal with its guest, in VASP (8 atoms): 366 s on 16 vCPUs (AMD EPYC)."]}